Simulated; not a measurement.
{"series": "Wet etching by OH⁻, with 3 further water molecules: Ge–H, with F or SiH₃ on the centre", "what_changes": "the number of SiH₃ groups on the centre", "about": "These values are gathered from the members' own records, and the series may have further members that aren't given here. A pair of members is compared in the methods that have both. The methods disagree on it if two put it in opposite orders, each by more than any stated margin, and it's otherwise too close to tell if one is within that margin. Signs are counted likewise. A percentage is null where the mean size is within the margin. Agreement between methods doesn't show that they're right.", "quantities": [{"quantity": "the free-energy barrier at 25 °C, in kJ/mol, as the largest rise from the separate reactants, their complex or an intermediate", "methods_and_checks": ["Each cluster is a free molecule, whose name gives the bond that breaks after a dash, or as atoms 1 and 2 of its SMILES, and one step's rate isn't a film's etch rate. The functionals' values are def2-TZVPD single points by PySCF 2.15.1, in SMD water unless another continuum is named, on B3LYP-D4's structures, which a learned potential proposed, and with B3LYP-D4's vibrations. Any CCSD(T) is Psi4 1.11's DLPNO, with MP2's correction to the basis limit and ωB97M-V's solvation. The separate reactants are the cluster alone, and the etchant with its waters, each at 1 mol/L but for water, which is pure. Every method's barrier is along the path whose top is the lowest found by ωB97M-V, though it may start from a minimum beside that path, and every method's highest free energy is on that same path, which needn't be the lowest by the other methods. These calculations missed their check against measurements. ωB97M-V's barriers are 13 kJ/mol (17%) off on average for molecules in water, and order 49 of 53 clearly different pairs rightly, but its differences are about as far off as the measured ones are large. Against films' etch rates it's 27 kJ/mol (30%) off for Si, Ge and their compounds, and 44 (54%) too low for metals' oxides. It orders only 24 of 35 clear pairs of films rightly, and wrongly makes nitride faster than silica in dilute HF, and Ge slower than Si in H₂O₂.", "Water's own path also runs in such a bath, so a barrier above water's doesn't mean that this etchant slows the step."], "members": [{"member": "Ge(SiH₃)F₂–H", "note": "Associative. Its record lists a doubt.", "ωB97M-V": 130.5, "PBE0-D3(BJ)": 123.1, "r²SCAN-D4": 120.9, "LC-ωPBE-D3(BJ)": 135.3, "CCSD(T)": 133.7, "ωB97M-V in C-PCM": 121.2}, {"member": "Ge(SiH₃)₂F–H", "note": "Associative.", "ωB97M-V": 103.7, "PBE0-D3(BJ)": 88.4, "r²SCAN-D4": 80.9, "LC-ωPBE-D3(BJ)": 104.2, "ωB97M-V in C-PCM": 100.0}, {"member": "Ge(SiH₃)₃–H", "note": "Direct.", "ωB97M-V": 125.5, "PBE0-D3(BJ)": 119.3, "r²SCAN-D4": 113.0, "LC-ωPBE-D3(BJ)": 130.2, "ωB97M-V in C-PCM": 128.5}], "agreement": {"margin": 4.0, "all methods": {"on_each_member's_sign": {"agree": 3, "disagree": 0}, "on_each_pair's_order": {"agree": 2, "disagree": 1}}, "PBE0-D3(BJ) against ωB97M-V": {"on_each_member's_sign": {"agree": 3, "disagree": 0}, "on_each_pair's_order": {"agree": 2, "disagree": 0, "too_close_to_tell": 1}, "mean_difference": -9.63, "mean_absolute_difference_as_percent_of_the_mean_size": 8.0, "mean_absolute_difference_in_changes_between_members_as_percent_of_their_mean_size": 34.0}, "r²SCAN-D4 against ωB97M-V": {"on_each_member's_sign": {"agree": 3, "disagree": 0}, "on_each_pair's_order": {"agree": 3, "disagree": 0}, "mean_difference": -15.0, "mean_absolute_difference_as_percent_of_the_mean_size": 12.5, "mean_absolute_difference_in_changes_between_members_as_percent_of_their_mean_size": 49.3}, "LC-ωPBE-D3(BJ) against ωB97M-V": {"on_each_member's_sign": {"agree": 3, "disagree": 0}, "on_each_pair's_order": {"agree": 3, "disagree": 0}, "mean_difference": 3.33, "mean_absolute_difference_as_percent_of_the_mean_size": 2.8, "mean_absolute_difference_in_changes_between_members_as_percent_of_their_mean_size": 16.0}, "ωB97M-V in C-PCM against ωB97M-V": {"on_each_member's_sign": {"agree": 3, "disagree": 0}, "on_each_pair's_order": {"agree": 2, "disagree": 1}, "mean_difference": -3.33, "mean_absolute_difference_as_percent_of_the_mean_size": 4.4, "mean_absolute_difference_in_changes_between_members_as_percent_of_their_mean_size": 45.9}}}, {"quantity": "the path's highest free energy above the separate reactants at 25 °C, in kJ/mol", "methods_and_checks": ["Each cluster is a free molecule, whose name gives the bond that breaks after a dash, or as atoms 1 and 2 of its SMILES, and one step's rate isn't a film's etch rate. The functionals' values are def2-TZVPD single points by PySCF 2.15.1, in SMD water unless another continuum is named, on B3LYP-D4's structures, which a learned potential proposed, and with B3LYP-D4's vibrations. Any CCSD(T) is Psi4 1.11's DLPNO, with MP2's correction to the basis limit and ωB97M-V's solvation. The separate reactants are the cluster alone, and the etchant with its waters, each at 1 mol/L but for water, which is pure. Every method's barrier is along the path whose top is the lowest found by ωB97M-V, though it may start from a minimum beside that path, and every method's highest free energy is on that same path, which needn't be the lowest by the other methods. These calculations missed their check against measurements. ωB97M-V's barriers are 13 kJ/mol (17%) off on average for molecules in water, and order 49 of 53 clearly different pairs rightly, but its differences are about as far off as the measured ones are large. Against films' etch rates it's 27 kJ/mol (30%) off for Si, Ge and their compounds, and 44 (54%) too low for metals' oxides. It orders only 24 of 35 clear pairs of films rightly, and wrongly makes nitride faster than silica in dilute HF, and Ge slower than Si in H₂O₂.", "Water's own path also runs in such a bath, so a barrier above water's doesn't mean that this etchant slows the step."], "members": [{"member": "Ge(SiH₃)F₂–H", "ωB97M-V": 79.1, "PBE0-D3(BJ)": 79.4, "r²SCAN-D4": 70.1, "LC-ωPBE-D3(BJ)": 88.3, "CCSD(T)": 90.0, "ωB97M-V in C-PCM": 70.3}, {"member": "Ge(SiH₃)₂F–H", "ωB97M-V": 93.0, "PBE0-D3(BJ)": 86.4, "r²SCAN-D4": 72.8, "LC-ωPBE-D3(BJ)": 98.6, "ωB97M-V in C-PCM": 85.1}, {"member": "Ge(SiH₃)₃–H", "ωB97M-V": 125.5, "PBE0-D3(BJ)": 119.3, "r²SCAN-D4": 113.0, "LC-ωPBE-D3(BJ)": 130.2, "ωB97M-V in C-PCM": 128.5}], "agreement": {"margin": 4.0, "all methods": {"on_each_member's_sign": {"agree": 3, "disagree": 0}, "on_each_pair's_order": {"agree": 2, "disagree": 0, "too_close_to_tell": 1}}, "PBE0-D3(BJ) against ωB97M-V": {"on_each_member's_sign": {"agree": 3, "disagree": 0}, "on_each_pair's_order": {"agree": 3, "disagree": 0}, "mean_difference": -4.17, "mean_absolute_difference_as_percent_of_the_mean_size": 4.4, "mean_absolute_difference_in_changes_between_members_as_percent_of_their_mean_size": 14.9}, "r²SCAN-D4 against ωB97M-V": {"on_each_member's_sign": {"agree": 3, "disagree": 0}, "on_each_pair's_order": {"agree": 2, "disagree": 0, "too_close_to_tell": 1}, "mean_difference": -13.9, "mean_absolute_difference_as_percent_of_the_mean_size": 14.0, "mean_absolute_difference_in_changes_between_members_as_percent_of_their_mean_size": 24.1}, "LC-ωPBE-D3(BJ) against ωB97M-V": {"on_each_member's_sign": {"agree": 3, "disagree": 0}, "on_each_pair's_order": {"agree": 3, "disagree": 0}, "mean_difference": 6.5, "mean_absolute_difference_as_percent_of_the_mean_size": 6.6, "mean_absolute_difference_in_changes_between_members_as_percent_of_their_mean_size": 9.7}, "ωB97M-V in C-PCM against ωB97M-V": {"on_each_member's_sign": {"agree": 3, "disagree": 0}, "on_each_pair's_order": {"agree": 3, "disagree": 0}, "mean_difference": -4.57, "mean_absolute_difference_as_percent_of_the_mean_size": 6.6, "mean_absolute_difference_in_changes_between_members_as_percent_of_their_mean_size": 25.4}}}]}